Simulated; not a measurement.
{"formula": "Al(SeO4)F", "space_group": "C2/c", "property": "elastic stiffness", "method": {"name": "r²SCAN, from the stresses under strains of about 1% with the atoms relaxed, at 0 K", "program": "dft", "known_error": "In our tests of r²SCAN on semiconductors and insulators without moments, the bulk modulus was typically 6% from the measured one (167 crystals), and the shear modulus 4%, mostly too high (57)."}, "notes": ["The constants are the independent ones, in Voigt's notation, with x along a and y in the plane of a and b.", "The first three moduli are a polycrystal's, as Hill's means of Reuss's and Voigt's bounds, and they give the sound speeds and the Debye temperature. The hydrostatic bulk modulus is a single crystal's, in the limit of zero pressure. The minimum conductivity is Cahill's estimate of what vibrations alone would carry in the same solid fully disordered, at high temperature, and isn't the crystal's.", "An elastically stable crystal can still have unstable vibrations.", "The remaining notes are on the crystal's structure and ground state.", "The gap in r²SCAN is typically 20 to 30% too narrow, by our tests."], "caution": "The crystal's structure or ground state is in some doubt; see the notes after the results.", "values": {"bulk_modulus_GPa": 79.7, "shear_modulus_GPa": 46.9, "young_modulus_GPa": 118, "poisson_ratio": 0.25, "elastically_stable": true, "elastic_constants_GPa": {"C11": 96.5, "C12": 61.9, "C13": 47.1, "C22": 152, "C23": 43.7, "C33": 188, "C44": 34.6, "C55": 78.7, "C66": 46.1, "C15": 10.0, "C25": 14.2, "C35": -1.7, "C46": 3.9}, "density_g_per_cm3": 3.74, "hydrostatic_bulk_modulus_GPa": 76.9, "bulk_modulus_bounds_GPa": [76.9, 82.4], "shear_modulus_bounds_GPa": [43.0, 50.8], "universal_anisotropy_index": 0.97, "bulk_over_shear_modulus": 1.7, "young_moduli_along_x_y_z_GPa": [66.0, 110, 163], "linear_compressibilities_along_x_y_z_per_TPa": [7.24, 2.96, 2.8], "longitudinal_sound_speed_km_per_s": 6.17, "transverse_sound_speed_km_per_s": 3.54, "mean_sound_speed_km_per_s": 3.94, "debye_temperature_K": 512, "minimum_lattice_thermal_conductivity_W_per_m_K": 1.4}, "structure": {"cell": {"a": 6.591, "b": 8.148, "c": 6.902, "beta": 115}, "sites": [["Al", "4a", 0, 0, 0], ["Se", "4e", 0, 0.3239, 0.25], ["O", "8f", 0.1017, 0.211, 0.1149], ["O", "8f", 0.1964, 0.4413, 0.4181], ["F", "4e", 0, 0.9329, 0.25]], "relaxed_in": "r²SCAN", "starting_structure": "a guess, made by putting other elements into another crystal's structure, and relaxing or resizing it with learned potentials"}, "ground_state": {"method": "r²SCAN", "program": "dft", "energy_above_hull_meV_per_atom": 0, "magnetic_order": "none"}, "notes_on_the_results": {"notes": ["The remaining notes are on the crystal's structure and ground state.", "The crystal's relaxation moved far from the starting structure.", "The crystal's relaxation began in space group P-1 with 14 atoms in the primitive cell, and ended within 0.03 Å of the higher symmetry of space group C2/c."]}, "run_times": {"this_property": ["r²SCAN relaxation in a fixed cell for the elastic constants, 13 runs (14 atoms, 120 k-points): from 10 s (1 step) to 22 s (6 steps) on 16 vCPUs (AMD EPYC), summing to 3.9 min."]}}